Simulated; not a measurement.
{"property": "ideal tensile strength", "host": "SiO2", "host_structure": "α-cristobalite", "load": "tension along [0 0 1]", "series": ["Ideal strengths of α-cristobalite SiO2", "The ideal strength of α-cristobalite crystals in tension along [0 0 1]"], "definition": "The crystal is stretched along [0 0 1], which is z, with its atoms and the other five stresses relaxed. The x axis is along [1 0 0]. The ideal strength is the first peak of the true stress against the engineering strain, along a path that keeps the cell's periodicity and the symmetry that the load leaves. It is an upper bound for a crystal with no defects, and real ones usually fail far below it.", "method": "r²SCAN, PBEsol and RPBE each relaxed the crystal and followed its own path, in VASP 6.6.1 (a patched build), in a cell of 12 atoms with 128 k-points and Gaussian smearing of 0.07 eV. All values are from plane waves to 600 eV and the PAW datasets Si and O_GW_new. Stresses were corrected for the basis's Pulay stress. An optimiser of ours relaxed whatever the load's symmetry leaves free, until what was left should change the stress by about 1% or 0.02 GPa, though a point, even the peak, can be some 6% high where the crystal is about to give way. The highest point was then nudged, within that symmetry, and relaxed again more tightly. A fall of under 2% or 0.03 GPa isn't counted as a peak. The peak is the highest calculated point, so its strain can be off by half a step, and its stress can be about 2% low. HSE06 is a single point at r²SCAN's peak, on 32 k-points. Its stress is the slope of its energy along that path, with r²SCAN's change to the finer mesh added, so it only estimates its own peak. The runs had no spin. r²SCAN's path was tested near its highest stress, and further back if it was unstable there. The test took the phonons by finite displacements (Phonopy), at the 2 wavevectors of a supercell of 24 atoms with 16 k-points, and long waves in every direction from the elastic constants under that stress. It misses instabilities at other wavevectors, and any that has healed by that strain. Wavevectors are in the conventional cell's reciprocal vectors. A long wave's stiffness isn't given where a phonon at Γ is imaginary. Gaps are those on the k-mesh. There is no spin–orbit coupling, zero-point motion or temperature.", "known_errors": "On the cases calculated so far, the main method missed its check against published measurements, most of them taken from abstracts or at second hand: the limit in tension should be at least the strength of the best whiskers, nanowires and sheets, and was 2.4 times that at the median of 31 axes. But it was over 10% below in 5, mostly fcc metals along [1 1 0], whose measurements are themselves doubtful. Over all, the order was right in 84% of the pairs whose measurements differ by over 30%. In a sample of cases, a finer k-mesh with less smearing moved most peaks by under 1%, but several metals' by up to 7%. Where a curve pauses, the mesh can also decide whether that pause counts as the first peak, and so change the value severalfold. Single points in a second code, our DFT code, on the same structures gave most peak stresses within 2%, and all over 1 GPa within 6%. Where PBEsol's peak was estimated in the same way as HSE06's, as a test, it missed that functional's own by 1% at the median, but by over 10% in a few cases.", "peak_stress_GPa": {"r2SCAN": 62.0, "PBEsol": 54.6, "RPBE": 50.7, "HSE06": 63.3}, "agreement": "The methods span 12.6 GPa, or 22% of their mean size.", "strain_at_the_peak_percent": {"r2SCAN": 51.2, "PBEsol": 47.5, "RPBE": 43.8}, "how_the_path_ends": {"r2SCAN": "The stress falls steeply or the crystal gives way between the peak and a strain of 52.5%.", "PBEsol and RPBE": "The stress passes through a smooth peak."}, "earlier_instability": "In r²SCAN the path becomes unstable at very roughly 3.3% strain and 1.46 GPa, which is 2% of its highest stress, by a soft phonon at Γ. The tests place it only between 0.0 and 4.42 GPa. Beyond that the crystal would leave this path. It may fail there, or turn into a less symmetric form that carries more, which wasn't followed.", "peak_stress_over_modulus_under_this_load_r2SCAN": 1.264, "unstrained_crystal": {"space_group": "P4_12_12 (92)", "conventional_cell_to_which_the_indices_refer": {"r2SCAN": {"a_ang": 4.97, "c_ang": 6.899}, "PBEsol": {"a_ang": 5.024, "c_ang": 7.001}, "RPBE": {"a_ang": 5.134, "c_ang": 7.18}}, "modulus_under_this_load_from_the_elastic_constants_r2SCAN_GPa": 49, "the_same_from_a_parabola_through_the_path's_first_three_points_r2SCAN_GPa": 43, "structure_r2SCAN": {"cell_ang": [[4.97, 0.0, 0.0], [0.0, 4.97, 0.0], [0.0, 0.0, 6.899]], "atoms_ang": ["Si 1.508 1.508 0.000", "Si 3.462 3.462 3.449", "Si 0.977 3.993 1.725", "Si 3.993 0.977 5.174", "O 1.181 0.554 1.260", "O 3.789 4.416 4.709", "O 1.931 3.667 2.984", "O 3.039 1.304 6.434", "O 1.304 3.039 0.465", "O 3.667 1.931 3.914", "O 0.554 1.181 5.639", "O 4.416 3.789 2.190"]}}, "path_r2SCAN": {"columns": ["strain_percent", "stress_GPa", "energy_meV_per_atom", "volume_change_percent", "strain_along_x_percent", "strain_along_y_percent", "the_Si–O_bond_that_stretches_most_ang", "gap_eV"], "rows": ["0.0 | 0.0 | 0.0 | 0.0 | 0.0 | 0.0 | 1.614 | 6.36", "1.0 | 0.44 | 0.2 | 1.3 | 0.2 | 0.2 | 1.614 | 6.34", "2.5 | 1.13 | 1.2 | 3.2 | 0.3 | 0.3 | 1.613 | 6.31", "5.0 | 2.2 | 4.8 | 6.7 | 0.8 | 0.8 | 1.613 | 6.26", "7.5 | 3.34 | 11.0 | 10.2 | 1.3 | 1.3 | 1.612 | 6.2", "10.0 | 4.42 | 19.8 | 14.1 | 1.8 | 1.8 | 1.612 | 6.13", "12.5 | 5.6 | 31.4 | 18.0 | 2.4 | 2.4 | 1.611 | 5.96", "15.0 | 7.52 | 46.1 | 20.4 | 2.3 | 2.3 | 1.613 | 5.81", "15.6 | 8.18 | 50.6 | 20.5 | 2.1 | 2.1 | 1.613 | 5.78", "16.2 | 8.94 | 55.5 | 20.6 | 1.9 | 1.9 | 1.615 | 5.75", "17.5 | 10.4 | 66.5 | 20.8 | 1.4 | 1.4 | 1.617 | 5.67", "20.0 | 13.5 | 93.4 | 21.1 | 0.5 | 0.5 | 1.621 | 5.5", "22.5 | 16.8 | 127.0 | 21.4 | -0.4 | -0.4 | 1.627 | 5.3", "25.0 | 20.5 | 167.7 | 21.9 | -1.2 | -1.2 | 1.633 | 5.06", "27.5 | 24.2 | 215.6 | 22.3 | -2.0 | -2.0 | 1.64 | 4.79", "30.0 | 28.2 | 271.0 | 22.9 | -2.8 | -2.8 | 1.648 | 4.5", "32.5 | 32.3 | 334.0 | 23.4 | -3.5 | -3.5 | 1.657 | 4.17", "35.0 | 36.5 | 404.9 | 24.2 | -4.1 | -4.1 | 1.666 | 3.82", "37.5 | 40.7 | 482.8 | 24.8 | -4.7 | -4.7 | 1.677 | 3.44", "40.0 | 44.9 | 568.5 | 25.7 | -5.2 | -5.2 | 1.686 | 3.04", "42.5 | 49.1 | 661.7 | 26.6 | -5.7 | -5.7 | 1.698 | 2.63", "45.0 | 53.1 | 762.0 | 27.7 | -6.2 | -6.2 | 1.71 | 2.2", "47.5 | 56.9 | 869.2 | 29.0 | -6.5 | -6.5 | 1.723 | 1.76", "50.0 | 60.5 | 982.7 | 30.4 | -6.8 | -6.8 | 1.736 | 1.32", "51.2 | 62.0 | 1041.7 | 31.1 | -6.9 | -6.9 | 1.757 | 1.12", "52.5 | 58.0 | 1095.1 | 28.2 | -8.3 | -8.3 | 1.841 | 1.49"]}, "tests_of_stability_r2SCAN": {"columns": ["strain_percent", "lowest_phonon"], "rows": ["10.0 | 2.04i THz at Γ", "12.5 | 2.43i THz at Γ", "15.0 | 2.61i THz at Γ", "17.5 | 2.58i THz at Γ", "30.0 | 2.98i THz at Γ", "50.0 | 4.22i THz at Γ"]}, "path_PBEsol_strain_percent_and_stress_GPa": "0.0 0.0; 1.0 0.4; 2.5 1.02; 5.0 2.09; 7.5 3.17; 10.0 4.31; 12.5 5.67; 13.8 6.75; 14.4 7.4; 15.0 8.03; 16.2 9.48; 17.5 10.9; 20.0 13.9; 22.5 17.2; 25.0 20.6; 27.5 24.3; 30.0 28.0; 32.5 32.0; 35.0 35.9; 37.5 39.9; 40.0 43.8; 42.5 47.7; 45.0 51.3; 47.5 54.6; 50.0 52.7; 51.2 51.7; 52.5 50.1", "path_RPBE_strain_percent_and_stress_GPa": "0.0 0.0; 1.0 0.49; 2.5 1.25; 5.0 2.55; 7.5 3.88; 10.0 5.38; 12.5 7.5; 13.8 8.98; 15.0 10.3; 17.5 13.3; 20.0 16.5; 22.5 20.0; 25.0 23.5; 27.5 27.3; 30.0 31.0; 32.5 34.9; 35.0 38.7; 37.5 42.4; 40.0 46.0; 42.5 49.3; 43.8 50.7; 45.0 49.3; 46.2 48.7; 47.5 47.2; 48.8 45.9; 50.0 44.3", "at_the_highest_stress_r2SCAN": {"space_group": "P4_12_12 (92)", "stresses_xx_yy_zz_yz_xz_xy_GPa_tension_positive": [0.03, 0.03, 62.0, 0.0, 0.0, 0.0], "bonds_in_the_cell_with_their_lengths_unstrained_and_here_ang": ["8 Si–O: 1.61 to 1.76", "8 Si–O: 1.61 to 1.73"], "structure": {"cell_ang": [[4.627, 0.0, 0.0], [0.0, 4.627, 0.0], [0.0, 0.0, 10.434]], "atoms_ang": ["Si 1.165 1.165 0.000", "Si 3.462 3.462 5.217", "Si 1.149 3.478 2.609", "Si 3.478 1.149 7.826", "O 1.158 0.022 1.334", "O 3.470 4.605 6.551", "O 2.292 3.471 3.943", "O 2.335 1.156 9.160", "O 1.156 2.335 1.274", "O 3.471 2.292 6.491", "O 0.022 1.158 9.100", "O 4.605 3.470 3.883"]}}, "gaps_there_on_HSE06's_mesh_eV": {"HSE06": 2.22, "r2SCAN": 1.12}, "run_times": ["r²SCAN relaxation of the crystal, in VASP (12 atoms): 330 s on 32 vCPUs (Intel Xeon).", "r²SCAN relaxations along the path, in VASP, 4 runs (12 atoms): 457 to 1,534 s each on 32 vCPUs (AMD EPYC, Intel Xeon).", "HSE06 single point at the peak, in VASP (12 atoms): 399 s on 32 vCPUs (Intel Xeon).", "r²SCAN single point at the peak, in VASP (12 atoms): 20 s on 32 vCPUs (AMD EPYC).", "r²SCAN phonons and stiffness of the unstrained crystal, in VASP (24 atoms): 774 s on 32 vCPUs (AMD EPYC).", "r²SCAN phonons and stiffness of the strained crystal, in VASP, 6 runs (24 atoms): 661 to 1,060 s each on 32 vCPUs (AMD EPYC).", "PBEsol relaxation of the crystal, in VASP (12 atoms): 84 s on 32 vCPUs (Intel Xeon).", "PBEsol relaxations along the path, in VASP, 2 runs (12 atoms): 950 to 1,471 s each on 32 vCPUs (AMD EPYC).", "RPBE relaxation of the crystal, in VASP (12 atoms): 97 s on 32 vCPUs (AMD EPYC).", "RPBE relaxations along the path, in VASP, 2 runs (12 atoms): 689 to 1,359 s each on 32 vCPUs (AMD EPYC, Intel Xeon)."]}